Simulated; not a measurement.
{"formula": "Fr2NaYF6", "space_group": "Fm-3m", "property": "effective masses", "method": {"name": "r²SCAN without spin–orbit coupling or phonons, as the bare bands' conductivity masses, averaged over each edge's carriers at 300 K", "program": "The DFT code and BoltzTraP2 26.3.1"}, "notes": ["The distance to the next band is the least at one k-point, among the states within 0.1 eV of the edge.", "Spin–orbit coupling on its heavy atoms can change the masses markedly.", "Coordinates of k are in the reciprocal axes of the conventional cell.", "The remaining notes are on the crystal's structure and ground state.", "Nearly all the compounds of Fr from which the hull is built are copies of like elements' compounds, so a missing competing phase is likelier than usual.", "The gap of a halide in r²SCAN is typically 25 to 35% too narrow, by our tests.", "With spin–orbit coupling a gap in r²SCAN is usually too narrow, so it needn't be nearer the real one than the gap without."], "caution": "Some of these results are doubtful; see the notes after them.", "structure": {"cell": {"a": 9.142}, "sites": [["Fr", "8c", 0.25, 0.25, 0.25], ["Na", "4a", 0, 0, 0], ["Y", "4b", 0.5, 0.5, 0.5], ["F", "24e", 0.2611, 0, 0]], "relaxed_in": "r²SCAN", "starting_structure": "a guess, made by putting other elements into another crystal's structure, with its cell estimated from like compounds, by learned potentials and a fit to DFT's volumes"}, "values": {"electron_mass_mₑ": 0.4, "electron_density_of_states_mass_mₑ": 0.4, "effective_density_of_conduction_states_at_300_K_per_cm3": 6.3e+18, "conduction_bottom_at": "Γ", "distance_to_the_next_conduction_band_eV": 1.29, "hole_mass_mₑ": 5.2, "hole_density_of_states_mass_mₑ": 25, "effective_density_of_valence_states_at_300_K_per_cm3": 3e+21, "valence_top_at": "near k = (0.3, 0.3, 0)", "distance_to_the_next_valence_band_eV": 0.0}, "ground_state": {"method": "r²SCAN", "program": "dft", "energy_above_hull_meV_per_atom": 0, "magnetic_order": "none"}, "notes_on_the_results": {"notes": ["The valence band comes within 0.02 eV of its top at Γ too."], "on_the_method": {"known_error": "We have no test on bands as narrow as its holes', whose masses depend strongly on the functional, and whose real carriers often hop as small polarons, while in our tests the electrons' masses of 12 semiconductors were 8% off HSE06's."}}, "run_times": {"this_property": ["r²SCAN single point with band energies, 4 runs (10 atoms, 4×4×4 k-mesh): from 3 s (bands at 2 k-points) to 11 s (bands at 20 k-points) on 4 vCPUs, summing to 32 s.", "r²SCAN single point with band energies, 3 runs (10 atoms, 4×4×4 k-mesh): from 8 s (bands at 320 k-points) to 16 s (bands at 253 k-points) on 16 vCPUs, summing to 32 s.", "BoltzTraP2, band interpolation and Boltzmann transport (10 atoms, 12 bands, 358 irreducible k-points): 21 s on 4 vCPUs (AMD EPYC).", "Together these used 12 vCPU-minutes."]}}